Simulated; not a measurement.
{"material": "Fm-3m Yb(111) on Fm-3m CaF₂(111)", "family": "metals on semiconductors and insulators", "design": {"substrate": "CaF2", "film": "Yb", "fit": 1}, "method": "One abrupt interface between two stoichiometric slabs in vacuum, at 0 K, with the film strained to the substrate. Indices are on the axes of each space group's standard setting. Each crystal was relaxed beforehand in r²SCAN+rVV10 in VASP. The learned potential PET-MAD ranked its faces and endings, and with D3 chose the arrangement, and but for magnetic metals and some other magnets set the film's thinning and inner displacements and each slab's far face, which DFT holds as they are. r²SCAN+rVV10 in our DFT code (PAW, 480 eV, dipole correction) relaxed up to 6 Å on each side of the interface, and the same atoms of each slab alone, for up to three pairs of endings. The values are those of the pair with the highest work of separation less the cost of its two cuts, which is the potential's less what the bare slabs gain in DFT. Band edges are those of the unstrained bulk crystals in HSE06, plus any spin–orbit shift from r²SCAN in VASP, lined up by the atoms' potentials in each slab's middle, and followed to the interface along any field there.", "check_against_measurements": {"summary": "The barriers were compared with published measurements on 249 pairs, whatever face was measured and with a pair's two barriers related by its measured gap, and were 0.45 eV off for electrons and 0.53 for holes (root mean square), with the largest misses on wide gaps. Their differences between two substrates under one metal beat predicting none, though for electrons only narrowly without the gaps of over 5 eV, but those between two metals on one substrate didn't: they were 0.44 eV off against 0.38, though 70% of those measured at 0.2 eV or more had the right sign. The works were compared with those of 62 pairs, mostly from liquid drops on ceramics or glass and then raised by 28% (the median by which the solid metals' calculated surface energies exceed their liquids' measured surface tensions), and were 0.76 J/m² too high on average, most of all on nitrides, SiC and diamond, and their differences were worse than predicting none (1.04 against 0.54 J/m²). The dipole is unchecked. Where two metals' barriers were calculated to differ by 0.65 eV or more, the measured difference was typically a third of that, so a ranking of metals is the calculation's, and may not hold in real contacts. The 25 electron barriers that were calculated at 0.6 eV or less, with 1.5 eV or more for holes, were 0.5 eV too low on average. About a fifth of the library was added after this comparison: most of its magnets, ordered alloys and semimetals, every crystal of over 24 atoms, and those with Pr, Nd or a noble gas. Eleven electron barriers with those metals, seven of them Cr's, were then 0.77 eV off, or 0.43 without Cr on BN, which was 2.2 eV too low. Three more were stopped unfinished.", "properties": {"electron barrier": {"bar": "missed, with an error in a change of substrate of 0.63 eV, against a bar of 0.40 and 1.31 for predicting no change", "least_change_taken_as_resolved": "0.65 eV"}, "hole barrier": {"bar": "missed, with an error in a change of substrate of 0.80 eV, against a bar of 0.40 and 1.71 for predicting no change", "least_change_taken_as_resolved": "0.8 eV"}}, "failed": {"a barrier's change between two metals on one substrate": "an error of 0.44 eV, against a bar of 0.40 and 0.38 for predicting no change", "work of separation": "an error in a change of 1.04 J/m², against a bar of 0.45 and 0.54 for predicting no change"}}, "warnings": ["Nothing tests how far the two crystals would react in time, or whether this interface could be grown. Other faces, endings or oxygen contents can give very different values."], "caution": "Some of these results are doubtful; see the notes after them.", "substrate": {"formula": "CaF2", "space_group": "Fm-3m", "lattice_lengths_A": [5.427, 5.427, 5.427], "face": "(111)", "cells_in_the_ending": 1, "outer_planes_before_relaxing": "F, Ca at 0.8 Å, F at 1.6 Å", "on_the_relaxed_bare_face": "each element's outermost atom lies at a depth of 0.0 Å for F and 0.8 Å for Ca", "hse06_gap_eV": 9.49, "r2scan_rvv10_gap_without_spin_orbit_coupling_eV": 7.94, "spin_orbit_coupling_included": false, "bare_ionisation_energy_eV": 9.68, "bare_electron_affinity_eV": 0.18}, "film": {"formula": "Yb", "space_group": "Fm-3m", "lattice_lengths_A": [5.35, 5.35, 5.35], "face": "(111)", "cells_in_the_ending": 1, "outer_planes_before_relaxing": "Yb, Yb at 3.1 Å", "note": "The lattice lengths are the unstrained crystal's, and the bare levels the strained film's.", "bare_work_function_eV": 2.78}, "fit": "1 cell of Yb(111) on 1 of CaF₂(111), with [1-10] along [10-1], in 12.8 Å² and 22 atoms; the film is strained by +1.5% and +1.5% in the plane and −0.5% along its normal", "values": {"electron_barrier_eV": 1.27, "hole_barrier_eV": 8.23, "work_of_separation_J_per_m2": 0.87, "shortest_distance_across_A": 2.34, "interface_dipole_eV": 1.33}, "standard_errors": {}, "definitions": {"electron_barrier_eV": "The substrate's conduction edge less the Fermi level.", "hole_barrier_eV": "The Fermi level less the substrate's valence edge.", "work_of_separation_J_per_m2": "The energy to part the interface into two relaxed slabs, with the film still strained.", "shortest_distance_across_A": "The shortest distance between an atom of the substrate and one of the film.", "interface_dipole_eV": "How far joining raises the film's levels against the substrate's, from where a common vacuum level puts them."}, "search": ["the learned potential PET-MAD, with D3's dispersion, relaxed 32 placings, and has a work of separation of 1.12 J/m² for this one", "CaF₂ ends, before relaxing and in one cell of its face, in F, Ca at 0.8 Å, F at 1.6 Å", "the potential has no spin, and was given Ca in place of Yb"], "other_endings": [], "bonding": "shortest distance across 2.34 Å (Yb–F, the film's atom first); contacts within 1.17 times their covalent radii and 0.7 Å of both atoms' shortest: Yb–F 7.8 per nm² at 2.34 Å", "structure": {"cell_A": [[3.837, 0.0, 0.0], [-1.919, 3.323, 0.0], [0.0, 0.0, 43.2]], "symbols": "F Ca F F Ca F F Ca F F Ca F F Ca F F Ca F Yb Yb Yb Yb", "substrate_atoms": 18, "positions_from_the_learned_potential_A": [[0.0, 0.0, 6.98], [1.92, 1.11, 7.79], [0.0, 2.22, 8.58], [1.92, 1.11, 10.12], [-0.0, 2.21, 10.91], [1.92, 3.32, 11.7], [0.0, 2.22, 13.27], [0.0, 0.0, 14.05], [1.92, 1.11, 14.83], [0.0, 0.0, 16.4], [1.92, 1.11, 17.18], [0.0, 2.22, 17.97], [1.91, 1.11, 19.6], [-0.01, 2.22, 20.26], [3.83, 0.0, 21.17], [-0.0, 2.22, 22.76], [-0.0, 0.0, 23.43], [1.92, 1.11, 24.43], [1.9, 1.12, 36.22], [-0.02, 2.22, 33.07], [3.83, 0.0, 29.87], [1.92, 1.1, 26.72]], "relaxed_positions_A": [[0.0, 0.0, 6.98], [1.92, 1.11, 7.79], [0.0, 2.22, 8.58], [1.92, 1.11, 10.12], [-0.0, 2.21, 10.91], [1.92, 3.32, 11.7], [0.0, 2.22, 13.27], [0.0, 0.0, 14.05], [1.92, 1.11, 14.83], [0.0, 0.0, 16.4], [1.92, 1.11, 17.18], [0.0, 2.22, 17.97], [1.92, 1.11, 19.54], [-0.0, 2.22, 20.33], [3.84, 0.0, 21.12], [-0.0, 2.22, 22.69], [-0.0, 0.0, 23.48], [1.92, 1.11, 24.3], [1.93, 1.11, 35.66], [0.01, 2.21, 32.51], [3.84, 0.0, 29.57], [1.92, 1.11, 26.64]], "largest_force_eV_per_A": 0.025}, "notes_on_the_results": {"known_limit": "Against measurements of liquid metals on crystals with a gap, this method's works of separation did worse than predicting no change. They are those of ideal, clean faces, and can be many times the measured ones, above all on diamond, SiC and nitrides. Our DFT code often warns that a k-mesh, which is shifted off Γ, lacks the crystal's symmetry. For 107 bulk crystals with that warning, the HSE06 gaps were within 0.1 eV of VASP's. Its effect on the slabs is untested. "}, "run_times": ["structure search with the learned potential PET-MAD and D3 (22 atoms): 70 s on 16 vCPUs (AMD EPYC).", "r²SCAN+rVV10 potentials and edges of a bulk crystal in our DFT code (3 atoms): 9 s on 16 vCPUs (Intel Xeon).", "HSE06 band edges of a bulk crystal in our DFT code (3 atoms): 5 s on 16 vCPUs (Intel Xeon).", "r²SCAN+rVV10 relaxation of a slab in our DFT code, 2 runs (4 to 22 atoms): 49 to 171 s each on 16 vCPUs (AMD EPYC).", "r²SCAN+rVV10 single point of a slab in our DFT code, 2 runs (4 to 22 atoms): 14 to 136 s each on 16 vCPUs (AMD EPYC, Intel Xeon).", "r²SCAN+rVV10 relaxation of a slab in our DFT code (18 atoms): 31 s on 16 vCPUs (AMD EPYC).", "r²SCAN+rVV10 single point of a slab in our DFT code (18 atoms): 23 s on 16 vCPUs (Intel Xeon)."]}